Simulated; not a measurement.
{"reaction": "HfI4 + SiH3OH → Hf(OSiH3)I3 + HI", "site": "SiH3OH stands for a lone silanol, in its smallest model. The surface is silica.", "what": "Exchange. It breaks Hf–I and H–O, and makes Hf–O and H–I.", "about": "In area-selective deposition, unwanted growth often starts at a few sites or flaws of the surface that should stay bare. This is one first reaction at such a site, of a precursor, a fragment of one, an inhibitor, a co-reactant or a by-product. The second reactant is a small molecule that stands for one site of a surface, and its other groups only cap the bonds that would go on into the solid. It's free in the gas, so it lacks the solid's stiffness, crowding and neighbouring sites, and a cap that bends round and binds can set a value or a trend. Each molecule is taken as a monomer, though some dimerise, as many of Al's do. The entropies and rates are those of two free molecules, so they don't give a chance of sticking to a surface. The reaction was listed by rule, so the same pair may react faster in another way, and its molecules may never have been made. A complex may be held by a cap, and needn't be the lowest. Formulas show which atoms were joined at the start, and no multiple bonds.", "method": {"program": "PySCF 2.15.1, in Gaussian basis sets with density fitting. Elements beyond Kr have scalar-relativistic core potentials, and lighter ones no relativity.", "search": "The learned potential OrbMol-v2 searched each molecule's shapes, conformers and spins. It sought the path from random guesses with the bonds half made, and by drawing the free molecules together, and followed each saddle down on both sides. Isomers of one complex are taken to interconvert freely.", "structures": "The lowest few forms of each molecule and the lowest path's saddles were relaxed in ωB97X-D3(BJ), in def2-TZVP with def2-SVP on C and H. So were that path's intermediates, and the reactants' complex and the deepest one where the potential binds them by over 34 kJ/mol, in one whole spin. That functional also gave the harmonic vibrations (by finite differences), the dipoles, the Mayer bond orders and the Hirshfeld charges, whose free atoms are spherical, spin-restricted Hartree–Fock ones.", "energies": "Single points on those structures in def2-TZVPD, with no counterpoise correction. ωB97M-V is the main method, and each molecule has the spin that is lowest in it. Open shells are unrestricted, and so is a singlet saddle, pair's complex or molecule with a partly filled d shell, where ωB97X-D3(BJ) finds that lower. Those states were tested for stability only in that functional, from which the others start. The d⁰ molecules of Cr, Ru and Os were tested too, unless a doubt says otherwise, but are taken as open shells only where all four functionals prefer that by 8 kJ/mol or more, since exact exchange favours it. Other singlet molecules are restricted and untested. r²SCAN has no exact exchange, and usually puts barriers too low. Spin–orbit coupling is left out, but for the levels of free O, OH and halogen atoms, which are from separate first-order PBE0 runs in our DFT code.", "CCSD(T)": "On restricted Hartree–Fock orbitals with a frozen core, in def2-TZVPP, plus MP2's change on going to def2-QZVPP. It isn't extrapolated to a complete basis. Transition metals' outer s and p shells, and the d shells of Ga to Br and In to I, are correlated in these valence bases with no counterpoise correction, which overbinds their saddles and complexes (by up to 26 kJ/mol, or 39%, in a few tests in MP2).", "thermal_terms": "Ideal gases at 1 bar, of rigid rotors with unscaled harmonic vibrations, each in one conformer. The entropy of modes under about 100 cm⁻¹ is damped by Grimme's formula. All the methods share these terms.", "rates": "Transition-state theory from the free reactants over each saddle, with Eckart's tunnelling. That is in series with their meeting, as hard spheres 5 Å across, and with the products' parting, by detailed balance with such a meeting (or for a single product, with its falling apart at kT/h). They're forward rates, in the limit of high pressure, with any complex in a steady state. An error of 10 kJ/mol changes one eightfold at 300 °C. The shared entropies' error can be tenfold too, and isn't in the spread."}, "known_errors": ["Against measurements on small molecules, ωB97M-V missed three of our five marks. Its reaction enthalpies are off by 7 kJ/mol on average (8%) in 27 cases with no transition metal, which passed, and by 20 (24%) in 14 with one, which missed. Its 16 rates of abstraction are off threefold on average, which passed. Its 12 other rates are off twentyfold, and their changes between like cases by 106%, which missed. The worst are its only two of transition metals: Ti(NMe2)4 with NH3 is ten million times too slow, for no known reason, and Fe(CO)4 with H2, which changes spin, 20,000 times too fast. Its 20 activation energies are off by 7 kJ/mol (42%), which missed. In that order CCSD(T), which lacks that Ti case, is off by 6%, 16%, elevenfold, eightfold and 21%. Four more cases have no calculated rate. Nearly all the rates are of silanes and germanes, and none is of Mo, W, Ru, Rh or Ir, nor of an exchange between centres, a silylation, an addition to an oxo or a transfer of O.", "In 47 random cases with a rate, most of them small, a separate search from other random starts gave one over ten times higher in 1 (2%), by 300,000 times, and over ten times lower in 2.", "DFT refines only the potential's lowest saddle for a stage, unless that fails. ", "No site's model was checked against a measurement on a surface. So a small difference between two sites may be chance."], "molecules": {"HfI4": {"spin": "singlet", "reacting_bonds": ["Hf–I 2.64 Å, order 1.26"], "charges_e": ["Hf +0.39"], "dipole_D": 0.0, "symmetry_number": 12}, "SiH3OH": {"spin": "singlet", "reacting_bonds": ["H–O 0.96 Å, order 0.94"], "dipole_D": 1.35, "symmetry_number": 1}, "Hf(OSiH3)I3": {"spin": "singlet", "reacting_bonds": ["Hf–O 1.89 Å, order 1.15"], "charges_e": ["Hf +0.55"], "dipole_D": 1.75, "symmetry_number": 3}, "HI": {"spin": "singlet", "reacting_bonds": ["H–I 1.61 Å, order 0.99"], "dipole_D": 0.51, "symmetry_number": 1}}, "reaction_enthalpy_at_298_K_kJ_mol": {"ωB97M-V": -38.3, "PW6B95-D3(BJ)": -27.3, "PBE0-D3(BJ)": -24.9, "r²SCAN-D4": -32.7, "CCSD(T)": -30.8, "range": "13.4 kJ/mol, 44% of their mean size", "signs": "agree"}, "of_which_zero_point_kJ_mol": -11.3, "reaction_entropy_at_298_K_J_mol_K": 7.4, "ωB97M-V_reaction_free_energy_at_1_bar_kJ_mol": {"100 °C": -40.7, "200 °C": -41.0, "300 °C": -41.2, "400 °C": -41.5}, "paths": [{"whole_spin": "singlet", "tries": 192, "path": "The lowest found. A lower one may exist.", "stages": [{"saddle_between": "the reactants' complex and the products' complex, by descents in DFT", "imaginary_mode_cm-1": "718i", "enthalpy_over_the_free_reactants_at_298_K_kJ_mol": {"ωB97M-V": -3.3, "PW6B95-D3(BJ)": -1.1, "PBE0-D3(BJ)": -4.6, "r²SCAN-D4": -6.3, "CCSD(T)": -4.1, "range": "5.2 kJ/mol, of values near zero", "signs": "too near zero to tell"}, "of_which_zero_point_kJ_mol": -11.2, "entropy_at_298_K_J_mol_K": -157.1, "parting": ["Hf–I 3.05 Å, order 0.44", "H–O 1.44 Å, order 0.18"], "forming": ["Hf–O 2.01 Å, order 0.81", "H–I 1.74 Å, order 0.72"], "charge_on_the_first_reactants_atoms_e": 0.07, "structure_Å": "Hf 0.00 0.00 0.00; I 2.46 0.24 -1.01; I 0.54 0.09 2.61; I -2.94 0.51 0.65; I -0.67 -2.39 -0.96; O -0.64 1.66 -0.94; H -1.95 1.50 -0.38; Si -0.07 2.85 -1.96; H 1.04 3.57 -1.30; H -1.20 3.77 -2.21; H 0.39 2.23 -3.22"}], "lowest_complexes_found": [{"what": "the reactants' complex", "enthalpy_over_the_free_reactants_at_298_K_kJ_mol": {"ωB97M-V": -64.9, "PW6B95-D3(BJ)": -62.1, "PBE0-D3(BJ)": -59.1, "r²SCAN-D4": -52.9, "range": "12.0 kJ/mol, 20% of their mean size", "signs": "agree"}, "entropy_at_298_K_J_mol_K": -145.9, "parting": ["Hf–I 2.71 Å, order 1.03", "H–O 0.97 Å, order 0.89"], "forming": ["Hf–O 2.29 Å, order 0.35", "H–I 2.76 Å, order 0.04"], "charge_on_the_first_reactants_atoms_e": -0.14}]}], "rates": {"°C": [100, 200, 300, 400], "log10_rate_constant_cm3_per_molecule_and_s": {"ωB97M-V": [-14.2, -14.2, -14.2, -14.1], "PW6B95-D3(BJ)": [-14.5, -14.5, -14.4, -14.3], "PBE0-D3(BJ)": [-14.1, -14.1, -14.1, -14.0], "r²SCAN-D4": [-13.8, -13.9, -13.9, -13.9], "CCSD(T)": [-14.1, -14.1, -14.1, -14.1], "range": [0.7, 0.6, 0.5, 0.4]}, "ωB97M-V_log10_chance_per_collision": [-4.8, -4.8, -4.8, -4.8], "ωB97M-V_limited_at_300_°C_by": "a saddle", "ωB97M-V_tunnelling_factor_at_the_highest_saddle": [1.0, 1.0, 1.0, 1.0]}, "run_times": ["search over shapes, conformers and spins, with the learned potential OrbMol-v2, 4 runs (2 to 9 atoms): 7 to 20 s each on 4 vCPUs (AMD EPYC, Intel Xeon).", "ωB97X-D3(BJ) relaxations and vibrations, and single points in four functionals, in PySCF, 2 runs (5 to 9 atoms): 308 to 750 s each on 8 vCPUs (AMD EPYC, Intel Xeon).", "ωB97X-D3(BJ) relaxations and vibrations, and single points in four functionals, in PySCF, 2 runs (2 to 6 atoms): 11 to 55 s each on 4 vCPUs (AMD EPYC).", "search for a reaction's path, with the learned potential OrbMol-v2, 2 runs (11 atoms): 222 to 299 s each on 16 vCPUs (AMD EPYC).", "ωB97X-D3(BJ) saddle search and vibrations, and single points in four functionals, in PySCF (11 atoms): 2,420 s on 16 vCPUs (Intel Xeon).", "ωB97X-D3(BJ) relaxation of a complex, its vibrations, and single points in four functionals, in PySCF (11 atoms): 1,019 s on 16 vCPUs (Intel Xeon).", "CCSD(T) in a triple-zeta basis, and MP2 in that and a quadruple-zeta one, in PySCF (11 atoms): 7,047 s on 32 vCPUs (AMD EPYC).", "CCSD(T) in a triple-zeta basis, and MP2 in that and a quadruple-zeta one, in PySCF, 2 runs (5 to 9 atoms): 1,367 to 5,178 s each on 16 vCPUs (AMD EPYC, Intel Xeon).", "CCSD(T) in a triple-zeta basis, and MP2 in that and a quadruple-zeta one, in PySCF, 2 runs (2 to 6 atoms): 5 to 28 s each on 4 vCPUs (AMD EPYC)."]}